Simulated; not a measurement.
{"series": "Selective deposition: MoCl₅ [molybdenum pentachloride] on a layer of SiMe₂Cl₂ [dichlorodimethylsilane] on each surface", "what_changes": "the surface", "about": "These values are gathered from the members' own records, and the series may have further members that aren't given here. A pair of members is compared in the methods that have both. The methods disagree on it if two put it in opposite orders, each by more than any stated margin, and it's otherwise too close to tell if one is within that margin. Signs are counted likewise. A percentage is null where the mean size is within the margin. Agreement between methods doesn't show that they're right.", "quantities": [{"quantity": "the whole precursor's adsorption energy on the full layer, in eV", "methods_and_checks": ["Plane-wave PAW DFT on slabs in the DFT code. Learned potentials proposed the structures, r²SCAN+rVV10 converged them, and any other method is a single point on those. Energies have no zero-point terms. Each member has the fastest of its searched reactions, by transition-state theory at 250 °C and 10 Pa, so the sort can change along the series. A product can fall back until its by-product leaves, or until a further step uses it up, which is assumed to take a second. An H atom that splits off an arriving molecule on a metal is assumed not to return. The layer is one packing in a small periodic cell, on an ideal slab, and a missing molecule repeats in every cell. A real layer has a range of gaps, and boundaries and dirt, and can spread aside to make room. A co-reactant can also change it, as by hydrolysing a silane's remaining ligands. So these numbers don't say whether a real film grows. No barrier in a layer has been checked against a measurement. Forty cases on layers were searched again, from another seed and with twice the effort. In r²SCAN+rVV10, 76 bound states moved by 0.06 eV on average (5% of the binding), and three were lower by 0.2 to 0.9 eV. 126 reactions' tops moved by 0.15 eV (13% of their mean distance from the gas's level): 12 were lower by 0.2 to 1.3 eV, and 14 higher by 0.2 to 1.0. So the fastest rate at 250 °C moved over a hundredfold on 17 of 75 faces. Both searches share their potentials and their rules for sites, and can miss the same path. These are calculated steps on ideal slabs, and no forecast of whether or where a film grows, even where the methods agree. A rule that we built on such steps called 22 of 50 published cases of selective deposition rightly (44%), where always saying “no selectivity” gets 25."], "members": [{"member": "amorphous Al₂O₃ with 7.2 OH per nm²", "r²SCAN+rVV10": -0.51, "rev-vdW-DF2": -0.47, "optB88-vdW": -0.67, "HSE06-D3(BJ)": -0.64}, {"member": "amorphous SiO₂ with 4.1 OH per nm²", "r²SCAN+rVV10": -0.52, "rev-vdW-DF2": -0.46, "optB88-vdW": -0.69, "HSE06-D3(BJ)": -0.65}, {"member": "amorphous Si₃N₄ with 4.3 NH₂ and 4.3 NH per nm²", "r²SCAN+rVV10": -0.61, "rev-vdW-DF2": -0.56, "optB88-vdW": -0.78, "HSE06-D3(BJ)": -0.58}, {"member": "bare W(110)", "r²SCAN+rVV10": -2.79, "rev-vdW-DF2": -2.16, "optB88-vdW": -2.35}], "agreement": {"margin": 0.1, "all methods": {"on_each_member's_sign": {"agree": 4, "disagree": 0}, "on_each_pair's_order": {"agree": 3, "disagree": 0, "too_close_to_tell": 3}}, "rev-vdW-DF2 against r²SCAN+rVV10": {"on_each_member's_sign": {"agree": 4, "disagree": 0}, "on_each_pair's_order": {"agree": 3, "disagree": 0, "too_close_to_tell": 3}, "mean_difference": 0.195, "mean_absolute_difference_as_percent_of_the_mean_size": 17.6, "mean_absolute_difference_in_changes_between_members_as_percent_of_their_mean_size": 25.7}, "optB88-vdW against r²SCAN+rVV10": {"on_each_member's_sign": {"agree": 4, "disagree": 0}, "on_each_pair's_order": {"agree": 3, "disagree": 0, "too_close_to_tell": 3}, "mean_difference": -0.015, "mean_absolute_difference_as_percent_of_the_mean_size": 21.2, "mean_absolute_difference_in_changes_between_members_as_percent_of_their_mean_size": 26.6}, "HSE06-D3(BJ) against r²SCAN+rVV10": {"on_each_member's_sign": {"agree": 3, "disagree": 0}, "on_each_pair's_order": {"agree": 0, "disagree": 0, "too_close_to_tell": 3}, "mean_difference": -0.0767, "mean_absolute_difference_as_percent_of_the_mean_size": 17.7, "mean_absolute_difference_in_changes_between_members_as_percent_of_their_mean_size": null}}}, {"quantity": "the energy of the fastest reaction's top on the full layer, from the reactants, in eV", "methods_and_checks": ["Plane-wave PAW DFT on slabs in the DFT code. Learned potentials proposed the structures, r²SCAN+rVV10 converged them, and any other method is a single point on those. Energies have no zero-point terms. Each member has the fastest of its searched reactions, by transition-state theory at 250 °C and 10 Pa, so the sort can change along the series. A product can fall back until its by-product leaves, or until a further step uses it up, which is assumed to take a second. An H atom that splits off an arriving molecule on a metal is assumed not to return. The layer is one packing in a small periodic cell, on an ideal slab, and a missing molecule repeats in every cell. A real layer has a range of gaps, and boundaries and dirt, and can spread aside to make room. A co-reactant can also change it, as by hydrolysing a silane's remaining ligands. So these numbers don't say whether a real film grows. No barrier in a layer has been checked against a measurement. Forty cases on layers were searched again, from another seed and with twice the effort. In r²SCAN+rVV10, 76 bound states moved by 0.06 eV on average (5% of the binding), and three were lower by 0.2 to 0.9 eV. 126 reactions' tops moved by 0.15 eV (13% of their mean distance from the gas's level): 12 were lower by 0.2 to 1.3 eV, and 14 higher by 0.2 to 1.0. So the fastest rate at 250 °C moved over a hundredfold on 17 of 75 faces. Both searches share their potentials and their rules for sites, and can miss the same path. These are calculated steps on ideal slabs, and no forecast of whether or where a film grows, even where the methods agree. A rule that we built on such steps called 22 of 50 published cases of selective deposition rightly (44%), where always saying “no selectivity” gets 25."], "members": [{"member": "amorphous Al₂O₃ with 7.2 OH per nm²", "note": "O–[C₂H₆ClSi]* + MoCl₅ → O–MoCl₄* + [C₂H₆ClSi]Cl, where the inhibitor's group is in square brackets. Its top is a constrained structure, and no saddle. Somewhere on its path other bonds changed too, or an inhibitor was pushed up.", "rev-vdW-DF2": 2.93, "optB88-vdW": 2.73, "HSE06-D3(BJ)": 2.88}, {"member": "amorphous SiO₂ with 4.1 OH per nm²", "note": "O–H* + MoCl₅ → O–MoCl₄* + HCl.", "r²SCAN+rVV10": 0.74, "rev-vdW-DF2": 0.89, "optB88-vdW": 0.61, "HSE06-D3(BJ)": 0.66}, {"member": "amorphous Si₃N₄ with 4.3 NH₂ and 4.3 NH per nm²", "note": "N–H* + MoCl₅ → N–MoCl₄* + HCl. Its top is a constrained structure, and no saddle. Somewhere on its path other bonds changed too, or an inhibitor was pushed up.", "r²SCAN+rVV10": 0.18, "rev-vdW-DF2": 0.44, "optB88-vdW": 0.27, "HSE06-D3(BJ)": -0.1}, {"member": "bare W(110)", "note": "MoCl₅ → MoCl₄* + Cl*. Somewhere on its path inhibitors have moved across the face, with no barrier calculated for that.", "r²SCAN+rVV10": -3.47, "rev-vdW-DF2": -3.16, "optB88-vdW": -3.07}]}, {"quantity": "the whole precursor's adsorption energy on the layer with one molecule missing, in eV", "methods_and_checks": ["Plane-wave PAW DFT on slabs in the DFT code. Learned potentials proposed the structures, r²SCAN+rVV10 converged them, and any other method is a single point on those. Energies have no zero-point terms. Each member has the fastest of its searched reactions, by transition-state theory at 250 °C and 10 Pa, so the sort can change along the series. A product can fall back until its by-product leaves, or until a further step uses it up, which is assumed to take a second. An H atom that splits off an arriving molecule on a metal is assumed not to return. The layer is one packing in a small periodic cell, on an ideal slab, and a missing molecule repeats in every cell. A real layer has a range of gaps, and boundaries and dirt, and can spread aside to make room. A co-reactant can also change it, as by hydrolysing a silane's remaining ligands. So these numbers don't say whether a real film grows. No barrier in a layer has been checked against a measurement. Forty cases on layers were searched again, from another seed and with twice the effort. In r²SCAN+rVV10, 76 bound states moved by 0.06 eV on average (5% of the binding), and three were lower by 0.2 to 0.9 eV. 126 reactions' tops moved by 0.15 eV (13% of their mean distance from the gas's level): 12 were lower by 0.2 to 1.3 eV, and 14 higher by 0.2 to 1.0. So the fastest rate at 250 °C moved over a hundredfold on 17 of 75 faces. Both searches share their potentials and their rules for sites, and can miss the same path. These are calculated steps on ideal slabs, and no forecast of whether or where a film grows, even where the methods agree. A rule that we built on such steps called 22 of 50 published cases of selective deposition rightly (44%), where always saying “no selectivity” gets 25."], "members": [{"member": "amorphous Al₂O₃ with 7.2 OH per nm²", "r²SCAN+rVV10": -0.64, "rev-vdW-DF2": -0.56, "optB88-vdW": -0.87, "HSE06-D3(BJ)": -0.86}, {"member": "amorphous SiO₂ with 4.1 OH per nm²", "r²SCAN+rVV10": -0.67, "rev-vdW-DF2": -0.58, "optB88-vdW": -0.86, "HSE06-D3(BJ)": -0.85}, {"member": "amorphous Si₃N₄ with 4.3 NH₂ and 4.3 NH per nm²", "r²SCAN+rVV10": -1.19, "rev-vdW-DF2": -1.05, "optB88-vdW": -1.3, "HSE06-D3(BJ)": -1.39}, {"member": "bare W(110)", "r²SCAN+rVV10": -6.65, "rev-vdW-DF2": -6.11, "optB88-vdW": -6.06}], "agreement": {"margin": 0.1, "all methods": {"on_each_member's_sign": {"agree": 4, "disagree": 0}, "on_each_pair's_order": {"agree": 5, "disagree": 0, "too_close_to_tell": 1}}, "rev-vdW-DF2 against r²SCAN+rVV10": {"on_each_member's_sign": {"agree": 4, "disagree": 0}, "on_each_pair's_order": {"agree": 5, "disagree": 0, "too_close_to_tell": 1}, "mean_difference": 0.212, "mean_absolute_difference_as_percent_of_the_mean_size": 9.3, "mean_absolute_difference_in_changes_between_members_as_percent_of_their_mean_size": 7.7}, "optB88-vdW against r²SCAN+rVV10": {"on_each_member's_sign": {"agree": 4, "disagree": 0}, "on_each_pair's_order": {"agree": 5, "disagree": 0, "too_close_to_tell": 1}, "mean_difference": 0.015, "mean_absolute_difference_as_percent_of_the_mean_size": 12.2, "mean_absolute_difference_in_changes_between_members_as_percent_of_their_mean_size": 13.7}, "HSE06-D3(BJ) against r²SCAN+rVV10": {"on_each_member's_sign": {"agree": 3, "disagree": 0}, "on_each_pair's_order": {"agree": 2, "disagree": 0, "too_close_to_tell": 1}, "mean_difference": -0.2, "mean_absolute_difference_as_percent_of_the_mean_size": 24.0, "mean_absolute_difference_in_changes_between_members_as_percent_of_their_mean_size": 7.3}}}, {"quantity": "the energy of the fastest reaction's top on the layer with one molecule missing, from the reactants, in eV", "methods_and_checks": ["Plane-wave PAW DFT on slabs in the DFT code. Learned potentials proposed the structures, r²SCAN+rVV10 converged them, and any other method is a single point on those. Energies have no zero-point terms. Each member has the fastest of its searched reactions, by transition-state theory at 250 °C and 10 Pa, so the sort can change along the series. A product can fall back until its by-product leaves, or until a further step uses it up, which is assumed to take a second. An H atom that splits off an arriving molecule on a metal is assumed not to return. The layer is one packing in a small periodic cell, on an ideal slab, and a missing molecule repeats in every cell. A real layer has a range of gaps, and boundaries and dirt, and can spread aside to make room. A co-reactant can also change it, as by hydrolysing a silane's remaining ligands. So these numbers don't say whether a real film grows. No barrier in a layer has been checked against a measurement. Forty cases on layers were searched again, from another seed and with twice the effort. In r²SCAN+rVV10, 76 bound states moved by 0.06 eV on average (5% of the binding), and three were lower by 0.2 to 0.9 eV. 126 reactions' tops moved by 0.15 eV (13% of their mean distance from the gas's level): 12 were lower by 0.2 to 1.3 eV, and 14 higher by 0.2 to 1.0. So the fastest rate at 250 °C moved over a hundredfold on 17 of 75 faces. Both searches share their potentials and their rules for sites, and can miss the same path. These are calculated steps on ideal slabs, and no forecast of whether or where a film grows, even where the methods agree. A rule that we built on such steps called 22 of 50 published cases of selective deposition rightly (44%), where always saying “no selectivity” gets 25."], "members": [{"member": "amorphous Al₂O₃ with 7.2 OH per nm²", "note": "O–H* + MoCl₅ → O–MoCl₄* + HCl. Somewhere on its path other bonds changed too, or an inhibitor was pushed up.", "r²SCAN+rVV10": 0.54, "rev-vdW-DF2": 0.73, "optB88-vdW": 0.43, "HSE06-D3(BJ)": 0.38}, {"member": "amorphous SiO₂ with 4.1 OH per nm²", "note": "O–H* + MoCl₅ → O–MoCl₄* + HCl.", "r²SCAN+rVV10": 0.25, "rev-vdW-DF2": 0.37, "optB88-vdW": 0.08, "HSE06-D3(BJ)": 0.16}, {"member": "amorphous Si₃N₄ with 4.3 NH₂ and 4.3 NH per nm²", "note": "N–H* + MoCl₅ → N–MoCl₄* + HCl.", "r²SCAN+rVV10": -0.06, "rev-vdW-DF2": 0.07, "optB88-vdW": -0.16, "HSE06-D3(BJ)": -0.27}, {"member": "bare W(110)", "note": "MoCl₅ → its products* (Mo–Cl parted). It's taken to have no barrier, which DFT didn't test. Somewhere on its path inhibitors have moved across the face, with no barrier calculated for that."}], "agreement": {"margin": 0.1, "all methods": {"on_each_member's_sign": {"agree": 1, "disagree": 0, "too_close_to_tell": 2}, "on_each_pair's_order": {"agree": 3, "disagree": 0}}, "rev-vdW-DF2 against r²SCAN+rVV10": {"on_each_member's_sign": {"agree": 2, "disagree": 0, "too_close_to_tell": 1}, "on_each_pair's_order": {"agree": 3, "disagree": 0}, "mean_difference": 0.147, "mean_absolute_difference_as_percent_of_the_mean_size": 51.8, "mean_absolute_difference_in_changes_between_members_as_percent_of_their_mean_size": 11.7}, "optB88-vdW against r²SCAN+rVV10": {"on_each_member's_sign": {"agree": 1, "disagree": 0, "too_close_to_tell": 2}, "on_each_pair's_order": {"agree": 3, "disagree": 0}, "mean_difference": -0.127, "mean_absolute_difference_as_percent_of_the_mean_size": 44.7, "mean_absolute_difference_in_changes_between_members_as_percent_of_their_mean_size": 11.7}, "HSE06-D3(BJ) against r²SCAN+rVV10": {"on_each_member's_sign": {"agree": 2, "disagree": 0, "too_close_to_tell": 1}, "on_each_pair's_order": {"agree": 3, "disagree": 0}, "mean_difference": -0.153, "mean_absolute_difference_as_percent_of_the_mean_size": 54.1, "mean_absolute_difference_in_changes_between_members_as_percent_of_their_mean_size": 20.0}}}]}